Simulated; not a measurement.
{"material": "amorphous Si₄₉La₄₆Ti₅ oxide", "family": "silicate, aluminate and oxynitride glasses", "design": {"Al": 0, "Mg": 0, "Sr": 0, "La": 46, "Y": 0, "Sc": 0, "Ta": 0, "Ti": 5, "nitrogen": 0}, "nominal_atomic_percent": {"Si": 17.69, "La": 16.61, "Ti": 1.8, "O": 63.9}, "method": "One small cell of this glass, which a learned potential quenched from the melt. r²SCAN in the DFT code relaxed the atoms without spin, in a cell whose volume the potential had set, and HSE06 was run on the result. A gap lies between a cell's highest filled and lowest empty levels at Γ, so tail and defect states count. The formation energy is from the elements' crystals and O₂ and N₂ molecules, with no correction. The quench is many orders of magnitude faster than any real melt's, and the glass has no hydrogen or pores, so a deposited film may be denser or lighter. This composition may crystallise or unmix when it is really melted.", "check_against_measurements": "None of these values has been checked against measurements.", "atoms_in_the_cell": {"La": 14, "O": 53, "Si": 15, "Ti": 1}, "shows_crystalline_order": false, "formation_energy_ev_per_atom": -3.346, "r2scan_gap_ev": 4.463, "hse06_gap_ev": 5.82, "relaxation": {"converged": true, "steps": 7, "energy_change_ev": -0.098, "largest_force_left_ev_per_angstrom": 0.041}, "structure_from_the_learned_potential": {"cubic_cell_side_angstrom": 10.712, "positions_angstrom": {"La": [[5.747, 10.17, 3.99], [0.428, 1.477, 1.021], [2.431, 9.285, 6.56], [4.001, 6.408, 4.658], [9.656, 0.23, 5.067], [7.433, 5.96, 3.431], [1.045, 4.783, 9.063], [4.6, 2.675, 1.889], [5.989, 10.04, 7.976], [8.324, 3.334, 6.951], [0.884, 8.198, 0.171], [8.06, 6.513, 9.045], [0.047, 7.478, 4.417], [7.815, 3.503, 0.267]], "O": [[1.517, 8.024, 2.541], [8.014, 1.932, 4.907], [5.297, 4.448, 0.581], [1.484, 4.078, 6.987], [9.904, 7.906, 8.905], [9.521, 0.761, 2.697], [9.146, 8.976, 3.345], [6.645, 4.429, 8.478], [4.133, 8.514, 8.21], [6.458, 1.679, 0.549], [1.262, 9.97, 4.268], [10.579, 9.007, 6.454], [2.492, 6.729, 9.514], [4.503, 0.127, 6.1], [7.227, 3.552, 2.647], [6.92, 4.228, 5.064], [5.641, 1.904, 3.867], [3.291, 8.835, 0.008], [6.123, 7.677, 4.88], [5.395, 6.546, 2.269], [9.644, 5.932, 2.809], [3.286, 1.057, 8.106], [4.434, 5.529, 6.849], [3.317, 1.115, 10.7], [10.011, 9.786, 0.844], [1.362, 2.42, 9.662], [7.334, 6.012, 0.58], [10.051, 3.694, 1.276], [9.43, 4.718, 8.521], [9.506, 10.502, 8.232], [8.559, 7.026, 5.424], [7.555, 1.442, 8.132], [2.105, 7.304, 5.558], [2.176, 2.646, 2.16], [10.659, 6.036, 0.304], [4.966, 10.689, 1.746], [9.272, 1.714, 10.171], [2.459, 10.327, 1.76], [7.388, 10.089, 1.767], [1.042, 3.581, 4.416], [7.034, 7.94, 7.473], [1.335, 5.143, 2.365], [4.936, 2.679, 6.808], [2.488, 1.889, 5.783], [3.683, 9.038, 3.85], [1.227, 9.46, 8.645], [7.565, 10.354, 9.983], [3.663, 3.444, 9.174], [3.53, 4.334, 3.581], [5.219, 10.196, 10.254], [7.515, 9.69, 5.692], [10.524, 2.141, 6.232], [5.112, 6.956, 10.229]], "Si": [[2.028, 3.905, 3.171], [3.839, 1.536, 6.604], [2.893, 2.02, 9.386], [3.784, 7.703, 9.574], [5.674, 6.009, 0.761], [6.945, 2.867, 4.121], [9.028, 10.022, 2.114], [1.191, 2.937, 5.916], [2.256, 9.365, 3.115], [10.446, 9.176, 8.072], [6.45, 0.054, 0.542], [8.548, 0.691, 9.185], [7.388, 8.051, 5.879], [10.55, 5.182, 1.685], [3.801, 10.318, 0.595]], "Ti": [[4.917, 4.212, 7.89]]}}, "structure_relaxed_by_dft": {"cubic_cell_side_angstrom": 10.712, "positions_angstrom": {"La": [[5.729, 10.177, 3.994], [0.43, 1.47, 1.0], [2.425, 9.303, 6.552], [4.011, 6.362, 4.748], [9.672, 0.244, 5.046], [7.426, 5.986, 3.41], [1.045, 4.768, 9.03], [4.588, 2.697, 1.877], [5.992, 10.031, 7.989], [8.318, 3.34, 6.93], [0.879, 8.166, 0.188], [8.107, 6.505, 9.058], [0.049, 7.455, 4.423], [7.799, 3.496, 0.279]], "O": [[1.501, 8.033, 2.569], [7.999, 1.922, 4.876], [5.292, 4.453, 0.577], [1.532, 4.104, 6.951], [9.924, 7.917, 8.894], [9.531, 0.756, 2.688], [9.153, 8.97, 3.329], [6.688, 4.43, 8.498], [4.13, 8.501, 8.217], [6.448, 1.674, 0.531], [1.241, 9.972, 4.281], [10.635, 9.037, 6.464], [2.481, 6.734, 9.52], [4.521, 0.14, 6.102], [7.185, 3.576, 2.642], [6.9, 4.228, 5.065], [5.611, 1.924, 3.867], [3.277, 8.82, 0.034], [6.096, 7.687, 4.905], [5.384, 6.537, 2.28], [9.652, 5.899, 2.811], [3.293, 1.059, 8.086], [4.448, 5.496, 6.959], [3.283, 1.08, 10.687], [10.009, 9.789, 0.826], [1.358, 2.407, 9.621], [7.327, 6.008, 0.594], [10.054, 3.674, 1.262], [9.455, 4.744, 8.46], [9.507, 10.5, 8.236], [8.544, 7.025, 5.446], [7.566, 1.427, 8.105], [2.124, 7.294, 5.548], [2.161, 2.64, 2.172], [10.592, 6.028, 0.282], [4.968, 10.698, 1.75], [9.253, 1.727, 10.162], [2.453, 10.326, 1.782], [7.391, 10.088, 1.766], [1.044, 3.625, 4.405], [7.028, 7.933, 7.49], [1.337, 5.143, 2.306], [4.969, 2.69, 6.814], [2.519, 1.911, 5.758], [3.67, 9.063, 3.88], [1.233, 9.494, 8.676], [7.559, 10.353, 9.97], [3.688, 3.409, 9.198], [3.517, 4.365, 3.56], [5.215, 10.166, 10.272], [7.508, 9.682, 5.693], [10.56, 2.149, 6.209], [5.098, 6.937, 10.226]], "Si": [[2.023, 3.923, 3.143], [3.86, 1.554, 6.596], [2.892, 2.002, 9.373], [3.775, 7.698, 9.585], [5.671, 6.011, 0.776], [6.928, 2.875, 4.113], [9.041, 10.02, 2.102], [1.217, 2.957, 5.895], [2.244, 9.369, 3.136], [10.471, 9.197, 8.082], [6.444, 0.049, 0.545], [8.546, 0.691, 9.176], [7.369, 8.047, 5.894], [10.537, 5.17, 1.662], [3.786, 10.305, 0.618]], "Ti": [[4.955, 4.185, 7.952]]}}, "run_times": ["a learned potential's quench at 7 K/ps in LAMMPS, 4 melts to a run, 4 runs (399 atoms): 2,380 to 4,492 s each on 4 vCPUs (AMD EPYC, Intel Xeon).", "a learned potential's quench of 6 small cells in LAMMPS (80 atoms): 350 s on 4 vCPUs (AMD EPYC).", "r²SCAN relaxation, 6 runs (78 to 83 atoms): 44 to 165 s each on 16 vCPUs (AMD EPYC, Intel Xeon).", "r²SCAN single point, 6 runs (78 to 83 atoms): 12 to 18 s each on 16 vCPUs (Intel Xeon).", "HSE06 single point, 6 runs (78 to 83 atoms): 20 to 47 s each on 16 vCPUs (AMD EPYC, Intel Xeon)."]}